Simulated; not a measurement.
{"formula": "Sc3RhGa5", "space_group": "Amm2", "property": "orbital make-up of the electronic states", "method": {"name": "r²SCAN, with Löwdin's projections of the states", "program": "our DFT code", "known_error": "In our tests on 61 crystals, our DFT code and VASP agreed within 0.05 eV on a centre and 1 point on a share nine times in ten, but another choice of orbitals often changes a share by 10 to 60% of itself, and typically moves a centre by 0.1 eV, or by 0.3 for an early metal's d and 0.7 for a metal's p."}, "notes": ["Our DFT code projects the states on free atoms' orbitals, made orthogonal by Löwdin's method, and our own script averages over energy, so counts and shares are approximate.", "A shell's centre is the mean energy of the middle 80% of its filled states, over all its element's atoms, and its marks are the means around their 10% and 90% points. Its count includes its share of the bonds, so a formally empty shell has one too.", "Energies are from the Fermi level, and states are counted down to −12 eV, or −17 for Sc 3d, Ga 4s and Ga 4p. A shell may have gaps between its marks, so its centre is a mean and needn't be a level. Weight in a distant band can pull a mark far out, and the centre too.", "Densities of states are of both spins, and are converged to about 5%, except beside narrow peaks and in dips. Those at the Fermi level are averaged over about 0.1 eV, so beside a steep edge they take in its tail.", "The rest of the states lies in shells that aren't named, such as most elements' outer s, or in no orbital, as between the atoms. Most metals' empty p shells aren't projected on, so their neighbours' counts and shares take in part of that weight.", "The d shell of Sc is wide enough to take in part of the neighbours' states, so its weight in the filled states and at the Fermi level can be too high."], "values": {"filled_shells": {"Sc 3d": {"electrons_per_atom": 1.8, "centre_eV": -1.81, "lower_mark_eV": -5.8, "upper_mark_eV": -0.3}, "Rh 4d": {"electrons_per_atom": 8.4, "centre_eV": -2.74, "lower_mark_eV": -4.5, "upper_mark_eV": -1.1}, "Ga 4s": {"electrons_per_atom": 1.1, "centre_eV": -6.97, "lower_mark_eV": -9.7, "upper_mark_eV": -3.0}, "Ga 4p": {"electrons_per_atom": 2.4, "centre_eV": -3.13, "lower_mark_eV": -7.6, "upper_mark_eV": -0.8}}, "states_at_the_fermi_level_per_eV_per_atom": 0.35, "mean_states_per_eV_per_atom_in_ranges_from_the_fermi_level": {"−1.5 to 0 eV": 0.58, "−0.3 to 0 eV": 0.4, "0 to 0.3 eV": 0.31, "0 to 1.5 eV": 0.55}, "shares_at_the_fermi_level_percent": {"Sc 3d": 53, "Ga 4p": 28, "Rh 4d": 12, "Ga 4s": 3, "the rest": 4}, "states_at_the_fermi_level_per_eV_per_atom_of_its_element": {"Sc 3d": 0.56, "Rh 4d": 0.39, "Ga 4s": 0.018, "Ga 4p": 0.18}}, "structure": {"cell": {"a": 4.126, "b": 11.819, "c": 6.423}, "sites": [["Sc", "2a", 0, 0, 0], ["Sc", "4d", 0, 0.2139, 0.3352], ["Rh", "2b", 0.5, 0, 0.3143], ["Ga", "2a", 0, 0, 0.5331], ["Ga", "4e", 0.5, 0.1307, 0.65], ["Ga", "4e", 0.5, 0.1587, 0.0497]], "relaxed_in": "r²SCAN", "starting_structure": "a guess, made by putting other elements into another crystal's structure, and relaxing or resizing it with learned potentials"}, "ground_state": {"method": "r²SCAN", "program": "our DFT code", "energy_above_hull_meV_per_atom": 63, "magnetic_order": "none"}, "notes_on_the_results": {"notes": ["Within 1.5 eV of the Fermi level the density of states, per eV and atom and averaged over about 0.1 eV, is highest (0.94) at +1.35 eV. Within 1.5 eV of the Fermi level it is lowest (0.19) at +0.45 eV.", "The remaining notes are on the crystal's structure and ground state.", "The crystal lies 63 meV per atom above another structure of this formula, one built by analogy with a form of Lu₃CoGa₅, in space group P-62m."]}, "run_times": {"this_property": ["Our DFT code, r²SCAN single point with density of states (9 atoms, 441 k-points, 2,304-point k-mesh for the density of states): 55 s on 16 vCPUs (Intel Xeon)."]}}